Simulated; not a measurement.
{"property": "local vibrational modes of a defect", "host": "4H-SiC", "formula": "SiC", "defect": "B on a site of Si paired with an interstitial C", "symbol": "B_Si–C_i", "charge": "0", "space_group_of_the_host": "P6_3mc", "series": ["Local modes of an interstitial C paired with another defect, in 4H-SiC", "Local modes of B_Si–C_i in 4H-SiC, by charge", "Local modes of B_Si–C_i(0) across hosts"], "method": "Every value is calculated by DFT, and not measured, in the plane-wave PAW program VASP 6.6.1, and is in the meta-GGA r²SCAN unless it's under another method's name. The cell has 96 sites, on the lattice of r²SCAN in our DFT code, with one mean-value k-point, a cutoff of 500 eV and the PAW files B_GW, C_GW_new and Si. Each run began with a rough one in PBEsol. The form and spin that it starts from were the lowest at this charge in HSE06, in a search of many sites, shapes and spins in our DFT code, on an earlier build, in which this charge is stable for some Fermi levels. That leaves out states whose carrier spreads into the host's bands. Such a search misses a lower form in about 4% of cases. r²SCAN relaxed that start, and moved each light atom (C#2 and B#1) by ±0.02 Å along three axes. The other force constants began as the perfect supercell's in r²SCAN, with guessed springs for new bonds. Those that a local mode needs were then calculated, by further moves along it, until at least 95% of it lay along calculated moves. That analysis is by our own code. To compare methods, the screened hybrid HSE06 and the GGAs PBEsol and RPBE were each set to relax the defect in that cell, and to move it there along the highest of those modes, up to three (only the highest of a degenerate set), allowing for a small change in their shape. All keep that one lattice. Each method's own would change its values. There is no dispersion term, spin–orbit coupling, temperature or zero-point expansion of the lattice.", "lab_check": "For modes of heavier atoms, r²SCAN passed a check against 45 measured lines in semiconductors, with none in an oxide. It found no mode for one. Its harmonic values of the rest were 2.0% off on average and 9% at worst, and its changes between defects in one host were 8% off, with the right sign in 269 of the 270 that were over 3%. HSE06 was about 2% off, and PBEsol and RPBE 3 to 4% too low. Over both H and heavier atoms, 45 isotope shifts were 4.6% off. Most of the measured lines were read in abstracts, reviews and tables, and no mode in a gap of the host's bands was among them.", "known_error": "In 95 defects in oxides, nitrides and other crystals with wide gaps, a cell of about twice this size changed local modes by 0.5% on average and 2.6% at most, but for one that relaxed otherwise. A 2×2×2 k-mesh changed those of about 120 defects by 0.2% on average and 3% at most. Harder PAW files at 950 eV changed 115 defects' modes by 0.5% on average and 7% at most. Moving every atom changed three defects' by at most 0.2%. A mode near a band's edge can count as local in one cell and not in another, and one can be missed if it's weakly localised, above all in a gap, or if it lies mostly on a displaced neighbour. Under 1,000 cm⁻¹ HSE06's values, which come from its forces, are now and then rough. ", "definitions": "A local mode here lies outside the perfect crystal's phonon bands (over 1% above their top, or in a gap and 2.5% clear of them), and has at least 30% of its kinetic energy on the light atoms and their neighbours. The defect's other atoms may have modes of their own, which are given apart, and only where they were calculated and lie over 2% above the bands. The point group is that of the atoms within about 3 Å of the defect, to 0.05 Å. Modes that it makes degenerate are given as one, at their mean, since the cell's shape and its k-points can split them, and can lower the point group too. Wavenumbers are harmonic unless they're called anharmonic, and are for each element's commonest isotope. Whether a mode shows in infrared absorption or Raman scattering isn't calculated. A light atom's force constants and own wavenumbers are with every other atom held, along its three principal axes, and aren't lines of a spectrum. Its quartiles are those of the wavenumbers among which its kinetic energy along that axis is shared once all atoms move. Inside the host's bands these are rough, since they rest mostly on the perfect crystal's force constants, and are no sharp lines. A small v is a vacancy.", "structure_in_r²SCAN": {"shape": "One B lies 0.71 Å from a 4-fold site of Si, with 3 C at 1.46 to 1.58 Å. One C lies 0.75 Å from a 4-fold site of Si, with 1 B at 1.46 Å and 2 C at 1.52 Å. Those two atoms are 1.46 Å apart.", "point_group": "Cs", "atoms_Å": {"B#1": "0.000 0.000 0.000", "C#2": "1.025 0.589 0.854", "C#3": "0.666 0.378 2.318", "C#4": "2.090 1.205 -0.042", "C#5": "0.360 -1.509 -0.307", "C#6": "-1.124 1.069 -0.314", "Si#7": "0.537 -1.460 2.908", "Si#8": "-0.995 1.189 2.902"}, "largest_force_left_eV/Å": 0.007}, "electrons_in_r²SCAN": {"net_spin_μB": 1, "moments_in_the_atoms'_spheres_μB": {"C#2": 0.38}, "least_gap_within_one_spin_at_the_k_point_eV": 1.4, "energies_of_other_net_spins_above_it_unrelaxed_eV": {"3 μB": 2.5}}, "top_of_the_host's_phonon_bands_in_r²SCAN": "956 cm⁻¹, from the force constants of a perfect cell of 160 sites. Those lack the long-range field of the longest longitudinal optical waves, which may lie higher, or in a gap. Without that field a gap among the optical bands can also close, and a mode in it then isn't listed.", "local_modes": [{"r²SCAN_wavenumber_cm⁻¹": 1390, "degeneracy": 1, "lies": "45% above the host's phonon bands", "motion": "It's shared by B#1 and C#2.", "shares_of_its_kinetic_energy": {"C#2": 0.52, "B#1": 0.47}, "moves_for_a_longest_of_1": {"B#1": "-0.69 -0.40 -0.58", "C#2": "0.69 0.40 0.60", "C#3": "-0.05 -0.03 -0.11", "C#4": "-0.09 -0.05 -0.02", "C#5": "0.02 0.04 0.03", "C#6": "0.05 0.00 0.03"}, "changes_of_bonds_with_those_moves": {"B#1–C#2": 1.99, "C#2–C#3": -0.45, "C#2–C#4": -0.36, "B#1–C#5": -0.37, "B#1–C#6": -0.38}, "direction_of_C#2's_move": "53° from the c axis", "isotopes_in_r²SCAN": [{"change": "¹³C in place of ¹²C at C#2", "wavenumber_cm⁻¹": 1362, "shift_cm⁻¹": -27.6}, {"change": "¹⁰B in place of ¹¹B at B#1", "wavenumber_cm⁻¹": 1422, "shift_cm⁻¹": 32.4}], "by_method_cm⁻¹": {"r²SCAN": 1390, "HSE06": 1402, "PBEsol": 1351, "RPBE": 1359}, "methods'_range_as_%_of_their_mean": 3.7}, {"r²SCAN_wavenumber_cm⁻¹": 1044, "degeneracy": 1, "lies": "9% above the host's phonon bands", "shares_of_its_kinetic_energy": {"B#1": 0.49, "C#5": 0.22, "C#6": 0.21}, "moves_for_a_longest_of_1": {"B#1": "-0.49 0.87 -0.01", "C#5": "0.16 -0.62 -0.11", "C#6": "0.43 -0.45 0.12"}, "changes_of_bonds_with_those_moves": {"B#1–C#5": 1.59, "B#1–C#6": -1.57}, "direction_of_B#1's_move": "90° from the c axis", "isotopes_in_r²SCAN": [{"change": "¹⁰B in place of ¹¹B at B#1", "wavenumber_cm⁻¹": 1070, "shift_cm⁻¹": 25.7}], "by_method_cm⁻¹": {"r²SCAN": 1044, "HSE06": 1063, "PBEsol": 1064, "RPBE": 1059}, "methods'_range_as_%_of_their_mean": 1.9}, {"r²SCAN_wavenumber_cm⁻¹": 1038, "degeneracy": 1, "lies": "9% above the host's phonon bands", "shares_of_its_kinetic_energy": {"C#2": 0.53, "C#3": 0.23, "C#4": 0.22}, "moves_for_a_longest_of_1": {"B#1": "0.01 0.03 0.06", "C#2": "-0.50 -0.29 0.82", "C#3": "0.03 0.02 -0.65", "C#4": "0.47 0.27 -0.35", "C#5": "-0.04 -0.04 0.05", "C#6": "-0.04 -0.03 0.05"}, "changes_of_bonds_with_those_moves": {"C#2–C#3": -1.58, "C#2–C#4": 1.59}, "direction_of_C#2's_move": "35° from the c axis", "isotopes_in_r²SCAN": [{"change": "¹³C in place of ¹²C at C#2", "wavenumber_cm⁻¹": 1017, "shift_cm⁻¹": -21.2}], "by_method_cm⁻¹": {"r²SCAN": 1038, "HSE06": 1074, "PBEsol": 1083, "RPBE": 1060}, "methods'_range_as_%_of_their_mean": 4.2}, {"r²SCAN_wavenumber_cm⁻¹": 718, "degeneracy": 1, "lies": "in the gap between the host's phonon bands, from 627 to 740 cm⁻¹", "motion": "It's mostly a motion of other atoms, with under a tenth of its kinetic energy on C#2 and B#1.", "shares_of_its_kinetic_energy": {"C#4": 0.5, "C#3": 0.04}, "moves_for_a_longest_of_1": {"C#2": "-0.05 -0.02 0.07", "C#3": "0.04 0.03 0.29", "C#4": "-0.35 -0.20 -0.92", "C#5": "0.06 0.03 -0.05", "C#6": "0.08 0.06 -0.03"}, "changes_of_bonds_with_those_moves": {"C#2–C#3": 0.18, "C#2–C#4": 0.3}, "isotopes_in_r²SCAN": [{"change": "¹³C in place of ¹²C at C#4", "wavenumber_cm⁻¹": 703, "shift_cm⁻¹": -15.2}]}, {"r²SCAN_wavenumber_cm⁻¹": 687, "degeneracy": 1, "lies": "in the gap between the host's phonon bands, from 627 to 740 cm⁻¹", "motion": "It's mostly a motion of other atoms, with under a tenth of its kinetic energy on C#2 and B#1.", "shares_of_its_kinetic_energy": {"C#3": 0.69, "Si#7": 0.06, "Si#8": 0.06}, "moves_for_a_longest_of_1": {"B#1": "-0.03 0.04 -0.01", "C#2": "0.06 -0.11 -0.01", "C#3": "-0.52 0.86 0.01", "C#5": "-0.12 0.03 -0.05", "C#6": "0.02 0.11 0.04", "Si#7": "0.04 -0.19 0.01", "Si#8": "0.15 -0.13 -0.01"}, "isotopes_in_r²SCAN": [{"change": "¹³C in place of ¹²C at C#3", "wavenumber_cm⁻¹": 668, "shift_cm⁻¹": -18.9}]}], "light_atoms_in_r²SCAN": [{"atom": "C#2", "neighbours_Å": {"B#1": 1.458, "C#3": 1.522, "C#4": 1.522}, "principal_axes": [{"axis": "-0.69 -0.40 -0.61", "force_constant_eV/Å²": 52.3, "own_wavenumber_cm⁻¹": 1089, "quartiles_cm⁻¹": [540, 1390, 1390]}, {"axis": "-0.52 -0.31 0.79", "force_constant_eV/Å²": 29.5, "own_wavenumber_cm⁻¹": 817, "quartiles_cm⁻¹": [410, 1040, 1040]}, {"axis": "-0.50 0.86 0.01", "force_constant_eV/Å²": 6.03, "own_wavenumber_cm⁻¹": 370, "quartiles_cm⁻¹": [250, 310, 400]}]}, {"atom": "B#1", "neighbours_Å": {"C#2": 1.458, "C#5": 1.582, "C#6": 1.582}, "principal_axes": [{"axis": "-0.70 -0.40 -0.60", "force_constant_eV/Å²": 45.9, "own_wavenumber_cm⁻¹": 1064, "quartiles_cm⁻¹": [550, 950, 1390]}, {"axis": "0.49 -0.87 0.01", "force_constant_eV/Å²": 27.3, "own_wavenumber_cm⁻¹": 822, "quartiles_cm⁻¹": [480, 910, 1040]}, {"axis": "-0.52 -0.29 0.80", "force_constant_eV/Å²": 14.6, "own_wavenumber_cm⁻¹": 600, "quartiles_cm⁻¹": [540, 570, 620]}]}], "bonds_by_method_Å": {"B#1–C#2": {"r²SCAN": 1.458, "HSE06": 1.46, "PBEsol": 1.467, "RPBE": 1.467}}, "host_crystal": {"primitive_cell_Å": ["3.0779 0.0000 0.0000", "-1.5390 2.6655 0.0000", "0.0000 0.0000 10.0772"], "supercell_matrices": {"96 sites": [[4, 2, 0], [-2, 2, 0], [1, 2, 1]]}}, "run_times": ["r²SCAN relaxation, force constants and local modes, in VASP, in the small cell (97 atoms): 6,908 s on 16 vCPUs (Intel Xeon).", "HSE06 relaxation and displacements, in VASP, in the small cell (97 atoms): 2,640 s on 32 vCPUs (AMD EPYC).", "PBEsol relaxation and displacements, in VASP, in the small cell (97 atoms): 472 s on 16 vCPUs (AMD EPYC).", "RPBE relaxation and displacements, in VASP, in the small cell (97 atoms): 915 s on 16 vCPUs (AMD EPYC).", "r²SCAN single point at another spin, in VASP, in the small cell (97 atoms): 177 s on 16 vCPUs (AMD EPYC)."]}